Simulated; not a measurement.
{"series": "Wet etching by H₃O⁺ (hydrolysis), with 3 further water molecules: Ge–H, with SiH₃ or GeH₃ on the centre", "what_changes": "the number of GeH₃ groups on the centre", "about": "These values are gathered from the members' own records, and the series may have further members that aren't given here. A pair of members is compared in the methods that have both. The methods disagree on it if two put it in opposite orders, each by more than any stated margin, and it's otherwise too close to tell if one is within that margin. Signs are counted likewise. A percentage is null where the mean size is within the margin. Agreement between methods doesn't show that they're right.", "quantities": [{"quantity": "the free-energy barrier at 25 °C, in kJ/mol, as the largest rise from the separate reactants, their complex or an intermediate", "methods_and_checks": ["Each cluster is a free molecule, whose name gives the bond that breaks after a dash, or as atoms 1 and 2 of its SMILES, and one step's rate isn't a film's etch rate. The functionals' values are def2-TZVPD single points by PySCF 2.15.1, in SMD water unless another continuum is named, on B3LYP-D4's structures, which a learned potential proposed, and with B3LYP-D4's vibrations. Any CCSD(T) is Psi4 1.11's DLPNO, with MP2's correction to the basis limit and ωB97M-V's solvation. The separate reactants are the cluster alone, and the etchant with its waters, each at 1 mol/L but for water, which is pure. Every method's barrier is along the path whose top is the lowest found by ωB97M-V, though it may start from a minimum beside that path, and every method's highest free energy is on that same path, which needn't be the lowest by the other methods. These calculations missed their check against measurements. ωB97M-V's barriers are 13 kJ/mol (17%) off on average for molecules in water, and order 49 of 53 clearly different pairs rightly, but its differences are about as far off as the measured ones are large. Against films' etch rates it's 27 kJ/mol (30%) off for Si, Ge and their compounds, and 44 (54%) too low for metals' oxides. It orders only 24 of 35 clear pairs of films rightly, and wrongly makes nitride faster than silica in dilute HF, and Ge slower than Si in H₂O₂.", "Water's own path also runs in such a bath, so a barrier above water's doesn't mean that this etchant slows the step."], "members": [{"member": "Ge(SiH₃)₃–H", "note": "Direct.", "ωB97M-V": 151.1, "PBE0-D3(BJ)": 149.3, "r²SCAN-D4": 142.3, "LC-ωPBE-D3(BJ)": 156.5, "ωB97M-V in C-PCM": 152.8}, {"member": "Ge(GeH₃)₃–H", "note": "Direct.", "ωB97M-V": 143.2, "PBE0-D3(BJ)": 142.3, "r²SCAN-D4": 134.6, "LC-ωPBE-D3(BJ)": 149.6, "ωB97M-V in C-PCM": 156.3}], "agreement": {"margin": 4.0, "all methods": {"on_each_member's_sign": {"agree": 2, "disagree": 0}, "on_each_pair's_order": {"agree": 0, "disagree": 0, "too_close_to_tell": 1}}, "PBE0-D3(BJ) against ωB97M-V": {"on_each_member's_sign": {"agree": 2, "disagree": 0}, "on_each_pair's_order": {"agree": 1, "disagree": 0}, "mean_difference": -1.35, "mean_absolute_difference_as_percent_of_the_mean_size": 0.9, "mean_absolute_difference_in_changes_between_members_as_percent_of_their_mean_size": 11.4}, "r²SCAN-D4 against ωB97M-V": {"on_each_member's_sign": {"agree": 2, "disagree": 0}, "on_each_pair's_order": {"agree": 1, "disagree": 0}, "mean_difference": -8.7, "mean_absolute_difference_as_percent_of_the_mean_size": 5.9, "mean_absolute_difference_in_changes_between_members_as_percent_of_their_mean_size": 2.5}, "LC-ωPBE-D3(BJ) against ωB97M-V": {"on_each_member's_sign": {"agree": 2, "disagree": 0}, "on_each_pair's_order": {"agree": 1, "disagree": 0}, "mean_difference": 5.9, "mean_absolute_difference_as_percent_of_the_mean_size": 4.0, "mean_absolute_difference_in_changes_between_members_as_percent_of_their_mean_size": 12.7}, "ωB97M-V in C-PCM against ωB97M-V": {"on_each_member's_sign": {"agree": 2, "disagree": 0}, "on_each_pair's_order": {"agree": 0, "disagree": 0, "too_close_to_tell": 1}, "mean_difference": 7.4, "mean_absolute_difference_as_percent_of_the_mean_size": 5.0, "mean_absolute_difference_in_changes_between_members_as_percent_of_their_mean_size": 144.3}}}, {"quantity": "the path's highest free energy above the separate reactants at 25 °C, in kJ/mol", "methods_and_checks": ["Each cluster is a free molecule, whose name gives the bond that breaks after a dash, or as atoms 1 and 2 of its SMILES, and one step's rate isn't a film's etch rate. The functionals' values are def2-TZVPD single points by PySCF 2.15.1, in SMD water unless another continuum is named, on B3LYP-D4's structures, which a learned potential proposed, and with B3LYP-D4's vibrations. Any CCSD(T) is Psi4 1.11's DLPNO, with MP2's correction to the basis limit and ωB97M-V's solvation. The separate reactants are the cluster alone, and the etchant with its waters, each at 1 mol/L but for water, which is pure. Every method's barrier is along the path whose top is the lowest found by ωB97M-V, though it may start from a minimum beside that path, and every method's highest free energy is on that same path, which needn't be the lowest by the other methods. These calculations missed their check against measurements. ωB97M-V's barriers are 13 kJ/mol (17%) off on average for molecules in water, and order 49 of 53 clearly different pairs rightly, but its differences are about as far off as the measured ones are large. Against films' etch rates it's 27 kJ/mol (30%) off for Si, Ge and their compounds, and 44 (54%) too low for metals' oxides. It orders only 24 of 35 clear pairs of films rightly, and wrongly makes nitride faster than silica in dilute HF, and Ge slower than Si in H₂O₂.", "Water's own path also runs in such a bath, so a barrier above water's doesn't mean that this etchant slows the step."], "members": [{"member": "Ge(SiH₃)₃–H", "ωB97M-V": 151.1, "PBE0-D3(BJ)": 149.3, "r²SCAN-D4": 142.3, "LC-ωPBE-D3(BJ)": 156.5, "ωB97M-V in C-PCM": 152.8}, {"member": "Ge(GeH₃)₃–H", "ωB97M-V": 143.2, "PBE0-D3(BJ)": 142.3, "r²SCAN-D4": 134.6, "LC-ωPBE-D3(BJ)": 149.6, "ωB97M-V in C-PCM": 156.3}], "agreement": {"margin": 4.0, "all methods": {"on_each_member's_sign": {"agree": 2, "disagree": 0}, "on_each_pair's_order": {"agree": 0, "disagree": 0, "too_close_to_tell": 1}}, "PBE0-D3(BJ) against ωB97M-V": {"on_each_member's_sign": {"agree": 2, "disagree": 0}, "on_each_pair's_order": {"agree": 1, "disagree": 0}, "mean_difference": -1.35, "mean_absolute_difference_as_percent_of_the_mean_size": 0.9, "mean_absolute_difference_in_changes_between_members_as_percent_of_their_mean_size": 11.4}, "r²SCAN-D4 against ωB97M-V": {"on_each_member's_sign": {"agree": 2, "disagree": 0}, "on_each_pair's_order": {"agree": 1, "disagree": 0}, "mean_difference": -8.7, "mean_absolute_difference_as_percent_of_the_mean_size": 5.9, "mean_absolute_difference_in_changes_between_members_as_percent_of_their_mean_size": 2.5}, "LC-ωPBE-D3(BJ) against ωB97M-V": {"on_each_member's_sign": {"agree": 2, "disagree": 0}, "on_each_pair's_order": {"agree": 1, "disagree": 0}, "mean_difference": 5.9, "mean_absolute_difference_as_percent_of_the_mean_size": 4.0, "mean_absolute_difference_in_changes_between_members_as_percent_of_their_mean_size": 12.7}, "ωB97M-V in C-PCM against ωB97M-V": {"on_each_member's_sign": {"agree": 2, "disagree": 0}, "on_each_pair's_order": {"agree": 0, "disagree": 0, "too_close_to_tell": 1}, "mean_difference": 7.4, "mean_absolute_difference_as_percent_of_the_mean_size": 5.0, "mean_absolute_difference_in_changes_between_members_as_percent_of_their_mean_size": 144.3}}}]}